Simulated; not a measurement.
{"formula": "GeP2", "space_group": "Pbam", "property": "Bader charges", "method": {"name": "r²SCAN+rVV10, with Bader's analysis of the density", "program": "our DFT code", "known_error": "In our tests on over 100 crystals, our DFT code's and VASP's mean charges of an element differed by 0.01 e in the median, and by about 0.3 e at most, in perchlorates, where our DFT code's match a calculation with all the electrons."}, "notes": ["Sites are numbered by element in the order of the structure's list, and are given only where an element's atoms differ by 0.05 e or more.", "A Bader charge is not an oxidation state: in a salt it's usually smaller, and in an alloy it also counts how the atoms share the space.", "Our own script averages the atoms' charges, and gives any maximum of the density on a bond between two like atoms of a non-metal or metalloid to those atoms.", "The remaining notes are on the crystal's structure and ground state.", "The gap in r²SCAN+rVV10 is typically 20 to 30% too narrow, by our tests."], "caution": "The crystal's structure or ground state is in some doubt; see the notes after the results.", "structure": {"cell": {"a": 10.056, "b": 14.477, "c": 3.504}, "sites": [["Ge", "4g", 0.0849, 0.1429, 0], ["Ge", "4h", 0.1978, 0.7686, 0.5], ["P", "4g", 0.1561, 0.2957, 0], ["P", "4g", 0.2242, 0.5486, 0], ["P", "4h", 0.0542, 0.8959, 0.5], ["P", "4h", 0.1123, 0.6121, 0.5]], "relaxed_in": "r²SCAN+rVV10", "starting_structure": "a guess, made by putting other elements into another crystal's structure, and relaxing or resizing it with learned potentials"}, "values": {"mean_charges_e": {"Ge": 0.66, "P": -0.33}, "charges_of_unlike_sites_e": {"P1": -0.5, "P2": -0.14, "P3": -0.53, "P4": -0.15}, "mean_basin_volumes_Å3": {"Ge": 15.9, "P": 23.9}}, "ground_state": {"method": "r²SCAN+rVV10", "program": "our DFT code", "energy_above_hull_meV_per_atom": 3, "magnetic_order": "none"}, "notes_on_the_results": {"notes": ["The remaining notes are on the crystal's structure and ground state.", "Learned potentials relaxed some other structures of this formula and put them higher, and DFT didn't calculate them, so one may still be lower."]}, "run_times": {"this_property": ["Our DFT code, r²SCAN+rVV10 single point with Bader charges (24 atoms, 84 k-points): 19 s on 16 vCPUs (AMD EPYC)."]}}